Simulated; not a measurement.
{"series": "added HBr, on bare GaN(10-10)", "what_changes": "the coverage", "about": "These values are gathered from the members' own records, and the series may have further members that aren't given here. A pair of members is compared in the methods that have both. The methods disagree on it if two put it in opposite orders, each by more than any stated margin, and it's otherwise too close to tell if one is within that margin. Signs are counted likewise. A percentage is null where the mean size is within the margin. Agreement between methods doesn't show that they're right.", "quantities": [{"quantity": "the mean energy of HBr(g) → HBr(surface, split or whole), in eV", "methods_and_checks": ["r²SCAN+rVV10, on the lowest structures that a search on learned potentials and DFT's relaxations found. A mean or a change counts from the starting surface. RPBE, rev-vdW-DF2 and HSE06 are single points on the r²SCAN+rVV10 structures and lattice, and of those only rev-vdW-DF2 has dispersion. The cell keeps the untreated lattice, so a modified layer can be strained. Energies have no zero-point, thermal or spin–orbit terms, and none is a barrier. These values haven't been checked against measurements."], "members": [{"member": "1.0 per nm², or 1/6 for each (1×1) cell of the unreconstructed face", "note": "The added atoms lie on the surface, and break none of its back bonds. Still whole: 0 of the 1 HBr.", "r²SCAN+rVV10": -3.29, "RPBE": -2.6, "rev-vdW-DF2": -3.0, "HSE06": -3.06}, {"member": "2.0 per nm², or 1/3 for each (1×1) cell of the unreconstructed face", "note": "The added atoms lie on the surface, and break none of its back bonds. Still whole: 0 of the 2 HBr.", "r²SCAN+rVV10": -3.47, "RPBE": -2.75, "rev-vdW-DF2": -3.19, "HSE06": -3.24}, {"member": "3.0 per nm², or 1/2 for each (1×1) cell of the unreconstructed face", "note": "The added atoms lie on the surface, and break none of its back bonds. Still whole: 0 of the 3 HBr.", "r²SCAN+rVV10": -3.35, "RPBE": -2.63, "rev-vdW-DF2": -3.07, "HSE06": -3.1}, {"member": "4.1 per nm², or 2/3 for each (1×1) cell of the unreconstructed face", "note": "The added atoms lie on the surface, and break none of its back bonds. Still whole: 0 of the 4 HBr.", "r²SCAN+rVV10": -3.38, "RPBE": -2.63, "rev-vdW-DF2": -3.1, "HSE06": -3.12}, {"member": "6.1 per nm², or 1 for each (1×1) cell of the unreconstructed face", "note": "The added atoms lie on the surface, and break none of its back bonds. Still whole: 0 of the 6 HBr.", "r²SCAN+rVV10": -3.0, "RPBE": -2.18, "rev-vdW-DF2": -2.73, "HSE06": -2.72}, {"member": "9.1 per nm², or 3/2 for each (1×1) cell of the unreconstructed face", "note": "Back bonds broken in the cell: 3. Added atoms that lie beneath a neighbour, other than H on N, O or a halogen: 1. Atoms other than H, N, O, S and halogens that lie over 1.2 Å from the starting places that they best match: 1 Ga (up to 5.7 Å; 1 lifted by over 1.5 Å, and at most 4.9). Still whole: 1 of the 9 HBr.", "r²SCAN+rVV10": -2.29, "RPBE": -1.7, "rev-vdW-DF2": -2.1, "HSE06": -2.06}], "agreement": {"margin": 0.03, "all methods": {"on_each_member's_sign": {"agree": 6, "disagree": 0}, "on_each_pair's_order": {"agree": 12, "disagree": 0, "too_close_to_tell": 3}}, "RPBE against r²SCAN+rVV10": {"on_each_member's_sign": {"agree": 6, "disagree": 0}, "on_each_pair's_order": {"agree": 12, "disagree": 0, "too_close_to_tell": 3}, "mean_difference": 0.715, "mean_absolute_difference_as_percent_of_the_mean_size": 22.8, "mean_absolute_difference_in_changes_between_members_as_percent_of_their_mean_size": 18.7}, "rev-vdW-DF2 against r²SCAN+rVV10": {"on_each_member's_sign": {"agree": 6, "disagree": 0}, "on_each_pair's_order": {"agree": 14, "disagree": 0, "too_close_to_tell": 1}, "mean_difference": 0.265, "mean_absolute_difference_as_percent_of_the_mean_size": 8.5, "mean_absolute_difference_in_changes_between_members_as_percent_of_their_mean_size": 7.5}, "HSE06 against r²SCAN+rVV10": {"on_each_member's_sign": {"agree": 6, "disagree": 0}, "on_each_pair's_order": {"agree": 14, "disagree": 0, "too_close_to_tell": 1}, "mean_difference": 0.247, "mean_absolute_difference_as_percent_of_the_mean_size": 7.9, "mean_absolute_difference_in_changes_between_members_as_percent_of_their_mean_size": 5.1}}}, {"quantity": "the rise of the vacuum level over the slab's inside, in eV", "methods_and_checks": [{"for": ["1.0 per nm², or 1/6 for each (1×1) cell of the unreconstructed face", "2.0 per nm², or 1/3 for each (1×1) cell of the unreconstructed face", "3.0 per nm², or 1/2 for each (1×1) cell of the unreconstructed face", "4.1 per nm², or 2/3 for each (1×1) cell of the unreconstructed face", "6.1 per nm², or 1 for each (1×1) cell of the unreconstructed face"], "about": "r²SCAN+rVV10, on the lowest structures that a search on learned potentials and DFT's relaxations found. A mean or a change counts from the starting surface. RPBE, rev-vdW-DF2 and HSE06 are single points on the r²SCAN+rVV10 structures and lattice, and of those only rev-vdW-DF2 has dispersion. The cell keeps the untreated lattice, so a modified layer can be strained. Energies have no zero-point, thermal or spin–orbit terms, and none is a barrier. These values haven't been checked against measurements."}, {"for": ["9.1 per nm², or 3/2 for each (1×1) cell of the unreconstructed face"], "about": "r²SCAN+rVV10, on the lowest structures that a search on learned potentials and DFT's relaxations found. A mean or a change counts from the starting surface. RPBE, rev-vdW-DF2 and HSE06 are single points on the r²SCAN+rVV10 structures and lattice, and of those only rev-vdW-DF2 has dispersion. The cell keeps the untreated lattice, so a modified layer can be strained. Energies have no zero-point, thermal or spin–orbit terms, and none is a barrier. These values haven't been checked against measurements. A rebuilt layer's shift of levels depends on the structure that its search ended in, which all the methods share. In 76 such layers a second search moved it by a mean 22% (0.24 eV) in r²SCAN+rVV10, and by up to 2 eV, with a change of sign. It moved 78 plain overlayers' shifts by a mean 4%, and seven of those by 0.05 to 0.5 eV."}], "members": [{"member": "1.0 per nm², or 1/6 for each (1×1) cell of the unreconstructed face", "r²SCAN+rVV10": 0.44, "RPBE": 0.45, "rev-vdW-DF2": 0.4, "HSE06": 0.49}, {"member": "2.0 per nm², or 1/3 for each (1×1) cell of the unreconstructed face", "r²SCAN+rVV10": 0.75, "RPBE": 0.77, "rev-vdW-DF2": 0.68, "HSE06": 0.84}, {"member": "3.0 per nm², or 1/2 for each (1×1) cell of the unreconstructed face", "r²SCAN+rVV10": 0.99, "RPBE": 1.02, "rev-vdW-DF2": 0.88, "HSE06": 1.11}, {"member": "4.1 per nm², or 2/3 for each (1×1) cell of the unreconstructed face", "r²SCAN+rVV10": 1.16, "RPBE": 1.19, "rev-vdW-DF2": 1.02, "HSE06": 1.31}, {"member": "6.1 per nm², or 1 for each (1×1) cell of the unreconstructed face", "r²SCAN+rVV10": 1.48, "RPBE": 1.49, "rev-vdW-DF2": 1.3, "HSE06": 1.65}, {"member": "9.1 per nm², or 3/2 for each (1×1) cell of the unreconstructed face", "r²SCAN+rVV10": 1.79, "RPBE": 1.83, "rev-vdW-DF2": 1.61, "HSE06": 1.98}], "agreement": {"margin": 0.03, "all methods": {"on_each_member's_sign": {"agree": 6, "disagree": 0}, "on_each_pair's_order": {"agree": 15, "disagree": 0}}, "RPBE against r²SCAN+rVV10": {"on_each_member's_sign": {"agree": 6, "disagree": 0}, "on_each_pair's_order": {"agree": 15, "disagree": 0}, "mean_difference": 0.0233, "mean_absolute_difference_as_percent_of_the_mean_size": 2.1, "mean_absolute_difference_in_changes_between_members_as_percent_of_their_mean_size": 2.4}, "rev-vdW-DF2 against r²SCAN+rVV10": {"on_each_member's_sign": {"agree": 6, "disagree": 0}, "on_each_pair's_order": {"agree": 15, "disagree": 0}, "mean_difference": -0.12, "mean_absolute_difference_as_percent_of_the_mean_size": 10.9, "mean_absolute_difference_in_changes_between_members_as_percent_of_their_mean_size": 11.6}, "HSE06 against r²SCAN+rVV10": {"on_each_member's_sign": {"agree": 6, "disagree": 0}, "on_each_pair's_order": {"agree": 15, "disagree": 0}, "mean_difference": 0.128, "mean_absolute_difference_as_percent_of_the_mean_size": 11.6, "mean_absolute_difference_in_changes_between_members_as_percent_of_their_mean_size": 10.6}}}, {"quantity": "the energy to take off GaBr₃(g), in eV", "methods_and_checks": ["r²SCAN+rVV10. Each value is one local removal from the lowest structure that a search found, with ligands from within 5 Å. What stays behind was only relaxed, so a value is an upper bound, and can jump by several eV between members with the atom that was within reach and how well its hole heals. All the methods share those structures, so their agreement doesn't make such a jump a trend in etching. None has been checked against a measurement. RPBE, rev-vdW-DF2 and HSE06 are single points on the r²SCAN+rVV10 structures and lattice, and of those only rev-vdW-DF2 has dispersion. The cell keeps the untreated lattice, so a modified layer can be strained. Energies have no zero-point, thermal or spin–orbit terms, and none is a barrier."], "members": [{"member": "3.0 per nm², or 1/2 for each (1×1) cell of the unreconstructed face", "note": "Bonds cut: 4 Ga–N and 3 Ga–Br. It had none of its 3 ligands, and took 3 from other atoms. With the rest in its lowest known form it would be 6.84 eV in r²SCAN+rVV10.", "r²SCAN+rVV10": 8.44, "RPBE": 6.08, "rev-vdW-DF2": 7.63, "HSE06": 7.55}, {"member": "4.1 per nm², or 2/3 for each (1×1) cell of the unreconstructed face", "note": "Bonds cut: 4 Ga–N and 3 Ga–Br. It had none of its 3 ligands, and took 3 from other atoms.", "r²SCAN+rVV10": 9.03, "RPBE": 6.48, "rev-vdW-DF2": 8.19, "HSE06": 8.07}, {"member": "6.1 per nm², or 1 for each (1×1) cell of the unreconstructed face", "note": "Bonds cut: 3 Ga–N and 2 Ga–Br. It had 1 of its 3 ligands, and took 2 from other atoms.", "r²SCAN+rVV10": 4.96, "RPBE": 2.35, "rev-vdW-DF2": 4.37, "HSE06": 3.93}, {"member": "9.1 per nm², or 3/2 for each (1×1) cell of the unreconstructed face", "note": "Bonds cut: 1 Ga–Br. It had 3 of its 3 ligands already.", "r²SCAN+rVV10": 0.67, "RPBE": -0.25, "rev-vdW-DF2": 0.55, "HSE06": 0.09}], "agreement": {"margin": 0.03, "all methods": {"on_each_member's_sign": {"agree": 3, "disagree": 1}, "on_each_pair's_order": {"agree": 6, "disagree": 0}}, "RPBE against r²SCAN+rVV10": {"on_each_member's_sign": {"agree": 3, "disagree": 1}, "on_each_pair's_order": {"agree": 6, "disagree": 0}, "mean_difference": -2.11, "mean_absolute_difference_as_percent_of_the_mean_size": 36.5, "mean_absolute_difference_in_changes_between_members_as_percent_of_their_mean_size": 18.4}, "rev-vdW-DF2 against r²SCAN+rVV10": {"on_each_member's_sign": {"agree": 4, "disagree": 0}, "on_each_pair's_order": {"agree": 6, "disagree": 0}, "mean_difference": -0.59, "mean_absolute_difference_as_percent_of_the_mean_size": 10.2, "mean_absolute_difference_in_changes_between_members_as_percent_of_their_mean_size": 8.3}, "HSE06 against r²SCAN+rVV10": {"on_each_member's_sign": {"agree": 4, "disagree": 0}, "on_each_pair's_order": {"agree": 6, "disagree": 0}, "mean_difference": -0.865, "mean_absolute_difference_as_percent_of_the_mean_size": 15.0, "mean_absolute_difference_in_changes_between_members_as_percent_of_their_mean_size": 5.0}}}, {"quantity": "the energy to take off NH₃(g), in eV", "methods_and_checks": ["r²SCAN+rVV10. Each value is one local removal from the lowest structure that a search found, with ligands from within 5 Å. What stays behind was only relaxed, so a value is an upper bound, and can jump by several eV between members with the atom that was within reach and how well its hole heals. All the methods share those structures, so their agreement doesn't make such a jump a trend in etching. None has been checked against a measurement. RPBE, rev-vdW-DF2 and HSE06 are single points on the r²SCAN+rVV10 structures and lattice, and of those only rev-vdW-DF2 has dispersion. The cell keeps the untreated lattice, so a modified layer can be strained. Energies have no zero-point, thermal or spin–orbit terms, and none is a barrier."], "members": [{"member": "3.0 per nm², or 1/2 for each (1×1) cell of the unreconstructed face", "note": "Bonds cut: 3 Ga–N and 2 N–H. It had 1 of its 3 ligands, and took 2 from other atoms. With the rest in its lowest known form it would be 5.29 eV in r²SCAN+rVV10.", "r²SCAN+rVV10": 5.86, "RPBE": 4.43, "rev-vdW-DF2": 5.33, "HSE06": 5.54}, {"member": "4.1 per nm², or 2/3 for each (1×1) cell of the unreconstructed face", "note": "Bonds cut: 2 N–H and 3 Ga–N. It had 1 of its 3 ligands, and took 2 from other atoms.", "r²SCAN+rVV10": 6.08, "RPBE": 4.65, "rev-vdW-DF2": 5.58, "HSE06": 5.75}, {"member": "6.1 per nm², or 1 for each (1×1) cell of the unreconstructed face", "note": "Bonds cut: 3 Ga–N and 2 N–H. It had 1 of its 3 ligands, and took 2 from other atoms.", "r²SCAN+rVV10": 3.89, "RPBE": 2.86, "rev-vdW-DF2": 3.54, "HSE06": 3.78}, {"member": "9.1 per nm², or 3/2 for each (1×1) cell of the unreconstructed face", "note": "Bonds cut: 2 Ga–N and 2 N–H. It had 1 of its 3 ligands, and took 2 from other atoms. With the rest in its lowest known form it would be 0.72 eV in r²SCAN+rVV10.", "r²SCAN+rVV10": 3.0, "RPBE": 2.33, "rev-vdW-DF2": 2.78, "HSE06": 2.85}], "agreement": {"margin": 0.03, "all methods": {"on_each_member's_sign": {"agree": 4, "disagree": 0}, "on_each_pair's_order": {"agree": 6, "disagree": 0}}, "RPBE against r²SCAN+rVV10": {"on_each_member's_sign": {"agree": 4, "disagree": 0}, "on_each_pair's_order": {"agree": 6, "disagree": 0}, "mean_difference": -1.14, "mean_absolute_difference_as_percent_of_the_mean_size": 24.2, "mean_absolute_difference_in_changes_between_members_as_percent_of_their_mean_size": 23.9}, "rev-vdW-DF2 against r²SCAN+rVV10": {"on_each_member's_sign": {"agree": 4, "disagree": 0}, "on_each_pair's_order": {"agree": 6, "disagree": 0}, "mean_difference": -0.4, "mean_absolute_difference_as_percent_of_the_mean_size": 8.5, "mean_absolute_difference_in_changes_between_members_as_percent_of_their_mean_size": 9.6}, "HSE06 against r²SCAN+rVV10": {"on_each_member's_sign": {"agree": 4, "disagree": 0}, "on_each_pair's_order": {"agree": 6, "disagree": 0}, "mean_difference": -0.228, "mean_absolute_difference_as_percent_of_the_mean_size": 4.8, "mean_absolute_difference_in_changes_between_members_as_percent_of_their_mean_size": 7.4}}}]}